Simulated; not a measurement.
{"formula": "GaCr2Ti2S8", "space_group": "Imm2", "property": "magnetic ground state among collinear orders", "method": {"name": "r²SCAN", "program": "dft", "known_error": "On metals of V to Ni other than oxides and halides in our tests, it told rightly whether a magnet has a net moment or is an antiferromagnet in 82 of 96, made strong magnets' net moments 14% too large on average, and gave moments to 13 of 22 that have no magnetic order. Its competing phases and elements may have used one too. Put on one zero, their energies agreed within 0.13 meV per atom in nine of ten, but about one magnetic run in fifty ended in another state."}, "notes": ["The moments are spins alone, and a site's is that within a sphere whose radius is about 0.4 of its atom's shortest bond.", "A label such as S1 counts that element's sites, in the structure's order.", "The polarisation is averaged over about 0.1 eV.", "Moments that are too large can reverse the polarisation's sign, as they do in iron.", "In our tests r²SCAN made most magnetic metals' net moments too large, a few by over half. A weak moment can be several times too large, and even a large one may not be real.", "Without a U, r²SCAN can turn an insulating sulfide or selenide with moments into a metal, as r²SCAN did GaV₄S₈ in our tests, though most such metals had no gap in HSE06 either."], "caution": "Some of these results are doubtful; see the notes after them.", "values": {"magnetic_order": "ferromagnetic", "kind_of_order_is_decided_in_this_method": true, "net_moment_μB_per_formula_unit": 6.94, "magnetisation_T": 0.33, "site_moments_μB": {"Cr": 2.68, "Ti": 0.45, "S1": -0.05, "S2": -0.04}, "list_of_orders": [{"order": "parallel spins", "energy_meV_per_magnetic_atom": -11.1}, {"order": "spins opposed in none of the Cr–Cr pairs at 3.43 Å, none at 3.66 Å, all at 6.05 Å and 4/5 at 7.01 Å (0.3 μB on Ti)", "energy_meV_per_magnetic_atom": -7.6}, {"order": "spins opposed in none of the Cr–Cr pairs at 3.43 Å, all at 3.66 Å, half at 6.05 Å and 3/5 at 7.01 Å (0.3 μB on Ti)", "energy_meV_per_magnetic_atom": -6.2}, {"order": "spins opposed in none of the Cr–Cr pairs at 3.43 Å, none at 3.66 Å, half at 6.05 Å and 3/5 at 7.01 Å (0.3 μB on Ti)", "energy_meV_per_magnetic_atom": -5.8}, {"order": "spins opposed in all of the Cr–Cr pairs at 3.43 Å, none at 3.66 Å, half at 6.05 Å and 2/5 at 7.01 Å", "energy_meV_per_magnetic_atom": -3.9}, {"order": "parallel spins on Cr with Ti opposed (0.3 μB on Ti)", "energy_meV_per_magnetic_atom": 0}]}, "structure": {"cell": {"a": 7.027, "b": 7.087, "c": 9.857}, "sites": [["Ga", "2a", 0, 0, 0], ["Cr", "4d", 0, 0.2419, 0.3739], ["Ti", "4c", 0.2168, 0, 0.5983], ["S", "4c", 0.2352, 0, 0.364], ["S", "4c", 0.2668, 0, 0.8617], ["S", "4d", 0, 0.2509, 0.6158], ["S", "4d", 0, 0.2703, 0.1265]], "relaxed_in": "r²SCAN", "starting_structure": "a guess, made by putting other elements into another crystal's structure, and relaxing or resizing it with learned potentials"}, "ground_state": {"method": "r²SCAN", "program": "dft", "energy_above_hull_meV_per_atom": 0}, "notes_on_the_results": {"notes": ["By their coarse meshes of k-points, the list's energies can be several meV off.", "This is the lowest state found from 12 collinear starts. The list's distances and energies, per Cr, are from rougher runs with fewer k-points, on the structure relaxed from parallel spins. With the full k-points, and relaxed only where that promised a gain, the best other state lies 4.3 meV per Cr higher. The list leaves out further states, from −3.1 up.", "The majority spin has a gap of 0.41 eV, with the Fermi level within 0.05 eV of its lower edge."]}}